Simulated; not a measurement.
{"formula": "Pt3Sb2S2", "space_group": "I2_13", "property": "orbital make-up of the electronic states", "method": {"name": "r²SCAN, with Löwdin's projections of the states", "program": "our DFT code", "known_error": "In our tests on 61 crystals, our DFT code and VASP agreed within 0.05 eV on a centre and 1 point on a share nine times in ten, but another choice of orbitals often changes a share by 10 to 60% of itself, and typically moves a centre by 0.1 eV, or by 0.3 for an early metal's d and 0.7 for a metal's p."}, "notes": ["Our DFT code projects the states on free atoms' orbitals, made orthogonal by Löwdin's method, and our own script averages over energy, so counts and shares are approximate.", "A shell's centre is the mean energy of the middle 80% of its filled states, over all its element's atoms, and its marks are the means around their 10% and 90% points. Its count includes its share of the bonds, so a formally empty shell has one too.", "Energies are from the Fermi level, and states are counted down to −12 eV, or −17 for Sb 5s, Sb 5p and S 3p. A shell may have gaps between its marks, so its centre is a mean and needn't be a level. Weight in a distant band can pull a mark far out, and the centre too.", "Densities of states are of both spins, and are converged to about 5%, except beside narrow peaks and in dips. Those at the Fermi level are averaged over about 0.1 eV, so beside a steep edge they take in its tail.", "The rest of the states lies in shells that aren't named, such as most elements' outer s, or in no orbital, as between the atoms. Most metals' empty p shells aren't projected on, so their neighbours' counts and shares take in part of that weight.", "These states are calculated without spin–orbit coupling, which would split Pt 5d and Sb 5p."], "values": {"filled_shells": {"Pt 5d": {"electrons_per_atom": 8.8, "centre_eV": -3.77, "lower_mark_eV": -6.1, "upper_mark_eV": -1.7}, "Sb 5s": {"electrons_per_atom": 1.8, "centre_eV": -9.59, "lower_mark_eV": -11.0, "upper_mark_eV": -2.3}, "Sb 5p": {"electrons_per_atom": 3.0, "centre_eV": -4.06, "lower_mark_eV": -6.6, "upper_mark_eV": -0.8}, "S 3p": {"electrons_per_atom": 4.4, "centre_eV": -4.42, "lower_mark_eV": -7.0, "upper_mark_eV": -1.4}}, "states_at_the_fermi_level_per_eV_per_atom": 0.2, "mean_states_per_eV_per_atom_in_ranges_from_the_fermi_level": {"−1.5 to 0 eV": 0.43, "−0.3 to 0 eV": 0.18, "0 to 0.3 eV": 0.27, "0 to 1.5 eV": 0.36}, "shares_at_the_fermi_level_percent": {"Sb 5p": 40, "Pt 5d": 30, "S 3p": 12, "Sb 5s": 8, "the rest": 11}, "states_at_the_fermi_level_per_eV_per_atom_of_its_element": {"Pt 5d": 0.14, "Sb 5s": 0.053, "Sb 5p": 0.28, "S 3p": 0.081}}, "structure": {"cell": {"a": 8.32}, "sites": [["Pt", "12b", 0.3014, 0, 0.25], ["Sb", "8a", 0.0152, 0.0152, 0.0152], ["S", "8a", 0.2785, 0.2785, 0.2785]], "relaxed_in": "r²SCAN", "starting_structure": "a guess, made by putting other elements into another crystal's structure, and relaxing or resizing it with learned potentials"}, "ground_state": {"method": "r²SCAN", "program": "our DFT code", "energy_above_hull_meV_per_atom": 158, "magnetic_order": "none"}, "notes_on_the_results": {"notes": ["Within 1.5 eV of the Fermi level the density of states, per eV and atom and averaged over about 0.1 eV, is highest (1.16) at the lower end of that range. Within 1.5 eV of the Fermi level it is lowest (0.16) at −0.15 eV."]}, "run_times": {"this_property": ["Our DFT code, r²SCAN single point with density of states (14 atoms, 6×6×6 k-mesh, 11×11×11 k-mesh for the density of states): 20 s on 16 vCPUs (AMD EPYC)."]}}